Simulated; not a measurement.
{"formula": "Ra2SrPoO6", "space_group": "R-3", "property": "band gap", "method": {"name": "HSE06, without phonons or spin–orbit coupling, but for the values that name the coupling", "program": "dft", "known_error": "In our tests on 150 semiconductors to which it gave 1 to 4 eV, HSE06 missed the measured gap by 0.3 eV on average, and was up to about 1 eV too narrow in ionic ones."}, "notes": ["The change that spin–orbit coupling makes to the gap is from HSE06 made self-consistent with it.", "Coordinates of k are in the reciprocal axes of the conventional cell.", "The remaining notes are on the crystal's structure and ground state.", "Nearly all the compounds of Po and Ra from which the hull is built are copies of like elements' compounds, so a missing competing phase is likelier than usual."], "values": {"band_gap_eV": 3.34, "gap_type": "indirect", "valence_top_at": "zone-boundary point k = (0, 0.5, 1)", "conduction_bottom_at": "Γ", "least_direct_gap_eV": 3.44, "least_direct_gap_at": "Γ", "band_gap_with_spin_orbit_eV": 3.38, "least_direct_gap_with_spin_orbit_eV": 3.48}, "structure": {"cell": {"a": 6.293, "c": 15.25}, "sites": [["Ra", "6c", 0, 0, 0.2509], ["Sr", "3a", 0, 0, 0], ["Po", "3b", 0, 0, 0.5], ["O", "18f", 0.03, 0.4736, 0.244]], "relaxed_in": "r²SCAN", "starting_structure": "a guess, made by putting other elements into another crystal's structure, with its cell estimated from like compounds, by learned potentials and a fit to DFT's volumes"}, "ground_state": {"method": "r²SCAN", "program": "dft", "energy_above_hull_meV_per_atom": 0, "band_gap_eV": 2.33, "band_gap_with_spin_orbit_eV": 2.36, "magnetic_order": "none"}, "run_times": {"this_property": ["HSE06 single point with band energies, 2 runs (10 atoms): 24 s (3×3×3 k-mesh, bands at 1 k-point) and 44 s (4×4×4 k-mesh, bands at 2 k-points) on 16 vCPUs (Intel Xeon).", "HSE06+SOC single point with band energies (10 atoms, 3×3×3 k-mesh, bands at 1 k-point): 3.2 min on 32 vCPUs (Intel Xeon).", "Together these used 2.0 vCPU-hours."]}}